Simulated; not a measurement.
{"formula": "Ba4In2Se2S5", "space_group": "P4/mbm", "property": "infrared spectrum", "method": {"name": "r²SCAN+rVV10, from the harmonic vibrations at Γ and the Born charges, with the response to a field in r²SCAN", "program": "dft", "known_error": "In our tests of r²SCAN on 200 measured infrared and Raman lines of 41 crystals, half of the frequencies were within 1.6% and nine in ten within 7%, soft ones worst, but no intensity was compared with a measurement."}, "notes": ["By symmetry, the optical modes are 6A1g + 3B1g + 5B2g + 9Eg, seen in Raman spectra alone; 6A2u + 12Eu, seen in infrared spectra alone; and 3A1u + 4A2g + 5B1u + B2u, seen in neither.", "Only a few kinds of bond are examined in naming a mode's motion, so it may also stretch others.", "The lines are at their harmonic, transverse frequencies. Stability away from Γ wasn't calculated. Intensities are areas, averaged over directions and for a mole of the formula as it's written. A relative one has the largest as 100, and is null where symmetry forbids the line. Brackets give the direction of the field that is absorbed. Only the main shares of the kinetic energy are given.", "The remaining notes are on the crystal's structure and ground state.", "The gap in r²SCAN+rVV10 is typically 20 to 30% too narrow, by our tests."], "caution": "Some of these results are doubtful; see the notes after them.", "structure": {"cell": {"a": 8.26, "c": 10.847}, "sites": [["Ba", "4e", 0, 0, 0.2905], ["Ba", "4g", 0.1566, 0.6566, 0], ["In", "4f", 0, 0.5, 0.3464], ["Se", "4h", 0.1738, 0.6738, 0.5], ["S", "2a", 0, 0, 0], ["S", "8k", 0.3416, 0.8416, 0.2006]], "relaxed_in": "r²SCAN+rVV10", "starting_structure": "a guess, made by putting other elements into another crystal's structure, and relaxing or resizing it with learned potentials"}, "values": {"infrared_active_lines": 18, "strongest_line_cm-1": 137, "its_intensity_km_per_mol": 672, "total_intensity_km_per_mol": 4141, "highest_polar_longitudinal_frequency_cm-1": 367, "lines": [{"frequency_cm-1": 49, "symmetry": "Eg", "relative_intensity": null, "raman_active": true, "kinetic_energy": "Ba 61%, In 23%"}, {"frequency_cm-1": 51, "symmetry": "Eu (⊥ c)", "relative_intensity": 0, "raman_active": false, "kinetic_energy": "In 40%, Ba 37%, Se 17%"}, {"frequency_cm-1": 55, "symmetry": "Eg", "relative_intensity": null, "raman_active": true, "kinetic_energy": "In 44%, Ba 33%"}, {"frequency_cm-1": 63, "symmetry": "A1u", "relative_intensity": null, "raman_active": false, "kinetic_energy": "Ba 97%"}, {"frequency_cm-1": 65, "symmetry": "Eu (⊥ c)", "relative_intensity": 6, "raman_active": false, "kinetic_energy": "Se 50%, Ba 31%"}, {"frequency_cm-1": 65, "symmetry": "B1g", "relative_intensity": null, "raman_active": true, "kinetic_energy": "Se 98%"}, {"frequency_cm-1": 68, "symmetry": "A2u (∥ c)", "relative_intensity": 7, "raman_active": false, "kinetic_energy": "Ba 64%, In 21%"}, {"frequency_cm-1": 69, "symmetry": "Eg", "relative_intensity": null, "raman_active": true, "kinetic_energy": "Ba 85%"}, {"frequency_cm-1": 73, "symmetry": "A2g", "relative_intensity": null, "raman_active": false, "kinetic_energy": "Ba 76%, Se 24%"}, {"frequency_cm-1": 74, "symmetry": "B1u", "relative_intensity": null, "raman_active": false, "kinetic_energy": "In 47%, Se 37%"}, {"frequency_cm-1": 76, "symmetry": "Eu (⊥ c)", "relative_intensity": 7, "raman_active": false, "kinetic_energy": "Ba 80%"}, {"frequency_cm-1": 80, "symmetry": "Eu (⊥ c)", "relative_intensity": 6, "raman_active": false, "kinetic_energy": "Ba 71%, Se 16%"}, {"frequency_cm-1": 81, "symmetry": "A2g", "relative_intensity": null, "raman_active": false, "kinetic_energy": "Se 73%, Ba 23%"}, {"frequency_cm-1": 83, "symmetry": "Eg", "relative_intensity": null, "raman_active": true, "kinetic_energy": "Ba 55%, In 31%"}, {"frequency_cm-1": 83, "symmetry": "B1g", "relative_intensity": null, "raman_active": true, "kinetic_energy": "Ba 100%"}, {"frequency_cm-1": 86, "symmetry": "A1g", "relative_intensity": null, "raman_active": true, "kinetic_energy": "Ba 95%"}, {"frequency_cm-1": 86, "symmetry": "B1u", "relative_intensity": null, "raman_active": false, "kinetic_energy": "Ba 90%"}, {"frequency_cm-1": 92, "symmetry": "Eu (⊥ c)", "relative_intensity": 0, "raman_active": false, "kinetic_energy": "Ba 63%, Se 19%"}, {"frequency_cm-1": 103, "symmetry": "B2g", "relative_intensity": null, "raman_active": true, "kinetic_energy": "In 42%, Ba 25%, Se 19%"}, {"frequency_cm-1": 104, "symmetry": "A1g", "relative_intensity": null, "raman_active": true, "kinetic_energy": "Ba 82%"}, {"frequency_cm-1": 111, "symmetry": "A2u (∥ c)", "relative_intensity": 13, "raman_active": false, "kinetic_energy": "Ba 73%, Se 23%"}, {"frequency_cm-1": 113, "symmetry": "Eg", "relative_intensity": null, "raman_active": true, "kinetic_energy": "Ba 55%, In 26%, S 20%"}, {"frequency_cm-1": 115, "symmetry": "Eu (⊥ c)", "relative_intensity": 14, "raman_active": false, "kinetic_energy": "Ba 40%, S 34%, In 21%"}, {"frequency_cm-1": 123, "symmetry": "A2g", "relative_intensity": null, "raman_active": false, "kinetic_energy": "Ba 100%"}, {"frequency_cm-1": 124, "symmetry": "A1g", "relative_intensity": null, "raman_active": true, "kinetic_energy": "In 46%, Se 31%, Ba 16%"}, {"frequency_cm-1": 134, "symmetry": "Eg", "relative_intensity": null, "raman_active": true, "kinetic_energy": "S 74%, In 19%"}, {"frequency_cm-1": 135, "symmetry": "B2g", "relative_intensity": null, "raman_active": true, "kinetic_energy": "Ba 73%"}, {"frequency_cm-1": 137, "symmetry": "Eu (⊥ c)", "relative_intensity": 100, "raman_active": false, "kinetic_energy": "S 63%, In 20%"}, {"frequency_cm-1": 143, "symmetry": "A1u", "relative_intensity": null, "raman_active": false, "kinetic_energy": "S 100%"}, {"frequency_cm-1": 150, "symmetry": "B2u", "relative_intensity": null, "raman_active": false, "kinetic_energy": "S 100%"}, {"frequency_cm-1": 154, "symmetry": "B1g", "relative_intensity": null, "raman_active": true, "kinetic_energy": "S 98%"}, {"frequency_cm-1": 157, "symmetry": "Eg", "relative_intensity": null, "raman_active": true, "kinetic_energy": "S 69%"}, {"frequency_cm-1": 159, "symmetry": "Eu (⊥ c)", "relative_intensity": 87, "raman_active": false, "kinetic_energy": "S 86%"}, {"frequency_cm-1": 161, "symmetry": "A2u (∥ c)", "relative_intensity": 93, "raman_active": false, "kinetic_energy": "S 79%, In 17%"}, {"frequency_cm-1": 164, "symmetry": "B1u", "relative_intensity": null, "raman_active": false, "kinetic_energy": "S 86%"}, {"frequency_cm-1": 174, "symmetry": "B2g", "relative_intensity": null, "raman_active": true, "kinetic_energy": "S 90%"}, {"frequency_cm-1": 175, "symmetry": "Eg", "relative_intensity": null, "raman_active": true, "kinetic_energy": "Se 50%, S 28%, In 21%"}, {"frequency_cm-1": 179, "symmetry": "A2g", "relative_intensity": null, "raman_active": false, "kinetic_energy": "S 96%"}, {"frequency_cm-1": 179, "symmetry": "B1u", "relative_intensity": null, "raman_active": false, "kinetic_energy": "Se 48%, In 37%"}, {"frequency_cm-1": 182, "symmetry": "A2u (∥ c)", "relative_intensity": 24, "raman_active": false, "kinetic_energy": "S 50%, Se 29%, In 19%"}, {"frequency_cm-1": 184, "symmetry": "A1g", "relative_intensity": null, "raman_active": true, "kinetic_energy": "S 80%"}, {"frequency_cm-1": 206, "symmetry": "A2u (∥ c)", "relative_intensity": 25, "raman_active": false, "kinetic_energy": "S 61%, Se 21%"}, {"frequency_cm-1": 207, "symmetry": "Eu (⊥ c)", "relative_intensity": 60, "raman_active": false, "kinetic_energy": "S 93%"}, {"frequency_cm-1": 210, "symmetry": "B2g", "relative_intensity": null, "raman_active": true, "kinetic_energy": "Se 65%, In 29%"}, {"frequency_cm-1": 211, "symmetry": "A1g", "relative_intensity": null, "raman_active": true, "kinetic_energy": "Se 51%, In 27%, S 20%"}, {"frequency_cm-1": 213, "symmetry": "Eu (⊥ c)", "relative_intensity": 19, "raman_active": false, "kinetic_energy": "Se 53%, In 41%"}, {"frequency_cm-1": 215, "symmetry": "A1u", "relative_intensity": null, "raman_active": false, "kinetic_energy": "S 97%"}, {"frequency_cm-1": 226, "symmetry": "Eu (⊥ c)", "relative_intensity": 0, "raman_active": false, "kinetic_energy": "S 97%"}, {"frequency_cm-1": 326, "symmetry": "Eg", "relative_intensity": null, "raman_active": true, "kinetic_energy": "S 86%", "motion": "stretches In–S"}, {"frequency_cm-1": 337, "symmetry": "Eu (⊥ c)", "relative_intensity": 78, "raman_active": false, "kinetic_energy": "S 86%", "motion": "stretches In–S"}, {"frequency_cm-1": 344, "symmetry": "A2u (∥ c)", "relative_intensity": 76, "raman_active": false, "kinetic_energy": "S 91%", "motion": "stretches In–S"}, {"frequency_cm-1": 344, "symmetry": "B1u", "relative_intensity": null, "raman_active": false, "kinetic_energy": "S 92%", "motion": "stretches In–S"}, {"frequency_cm-1": 357, "symmetry": "B2g", "relative_intensity": null, "raman_active": true, "kinetic_energy": "S 90%", "motion": "stretches In–S"}, {"frequency_cm-1": 364, "symmetry": "A1g", "relative_intensity": null, "raman_active": true, "kinetic_energy": "S 86%", "motion": "stretches In–S"}]}, "ground_state": {"method": "r²SCAN+rVV10", "program": "dft", "energy_above_hull_meV_per_atom": 0, "magnetic_order": "none"}, "notes_on_the_results": {"notes": ["The second strongest line, at 161 cm⁻¹, is 93% as strong as the strongest, so a small error could make them change places.", "The Born charges, as means over directions and each element's atoms, are 2.73 for Ba, 2.63 for In, −1.92 for Se and −2.47 for S. A line's dipole needn't follow from the mean Born charges, since their principal values run from 1.98 to 3.27 for In."]}, "run_times": {"this_property": ["r²SCAN+rVV10 finite-difference Γ-point phonons with their ground state (26 atoms, 36 k-points): 3.8 min on 16 vCPUs (Intel Xeon).", "r²SCAN DFPT permittivity and Born charges with their ground state (26 atoms, 36 k-points, further k-points of its own for the field's response): 32 s on 16 vCPUs (AMD EPYC).", "Together these used 70 vCPU-minutes."]}}